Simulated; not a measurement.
{"series": "Ag at the Σ9 (221)[1-10] symmetric tilt boundary of fcc metals", "what_changes": "the host", "about": "These values are gathered from the members' own records, and the series may have further members that aren't given here. A pair of members is compared in the methods that have both. The methods disagree on it if two put it in opposite orders, each by more than any stated margin, and it's otherwise too close to tell if one is within that margin. Signs are counted likewise. A percentage is null where the mean size is within the margin. Agreement between methods doesn't show that they're right.", "quantities": [{"quantity": "segregation energy, in eV: the guest's lowest form at the boundary less its lowest in the bulk, so negative where it's bound", "methods_and_checks": ["r²SCAN relaxations, from a learned potential's search, with the other methods as single points on those structures, scaled to their own lattices. They're at 0 K, with one guest in a small periodic cell. In our tests on 14 cases in metals, twice the area moved the lowest segregation energy by 0.04 eV on average (6% of the mean size, and at most 0.20 eV), and the change in the work of separation by 0.05 eV on average (5% of the mean size, and at most 0.39 eV). Harder searches on other potentials found a form over 0.05 eV lower, in the bulk or at the boundary, in none of 40 random cases, and on the faces in 1 of 40. This sort missed its lab check, of segregation energies in metals. Differences between guests' enthalpies in one metal were off by 0.43 eV, or 139% of their measured size. The median of three of our higher-energy boundaries stood for a polycrystal. Ours is the lowest site's energy at 0 K, while a measurement is made hot, and averages over many sites."], "members": [{"member": "Cu", "r²SCAN": -0.24, "PBEsol": -0.22, "RPBE": -0.19}, {"member": "Rh", "r²SCAN": -0.35, "PBEsol": -0.33, "RPBE": -0.32}], "agreement": {"margin": 0.05, "all methods": {"on_each_member's_sign": {"agree": 2, "disagree": 0}, "on_each_pair's_order": {"agree": 1, "disagree": 0}}, "PBEsol against r²SCAN": {"on_each_member's_sign": {"agree": 2, "disagree": 0}, "on_each_pair's_order": {"agree": 1, "disagree": 0}, "mean_difference": 0.02, "mean_absolute_difference_as_percent_of_the_mean_size": 6.8, "mean_absolute_difference_in_changes_between_members_as_percent_of_their_mean_size": 0.0}, "RPBE against r²SCAN": {"on_each_member's_sign": {"agree": 2, "disagree": 0}, "on_each_pair's_order": {"agree": 1, "disagree": 0}, "mean_difference": 0.04, "mean_absolute_difference_as_percent_of_the_mean_size": 13.6, "mean_absolute_difference_in_changes_between_members_as_percent_of_their_mean_size": 18.2}}}, {"quantity": "change in the ideal work of separation, in eV for each guest, when the boundary is parted into two free faces, with the guest in its lowest form on or just under either face", "methods_and_checks": ["r²SCAN relaxations, from a learned potential's search, with the other methods as single points on those structures, scaled to their own lattices. They're at 0 K, with one guest in a small periodic cell. In our tests on 14 cases in metals, twice the area moved the lowest segregation energy by 0.04 eV on average (6% of the mean size, and at most 0.20 eV), and the change in the work of separation by 0.05 eV on average (5% of the mean size, and at most 0.39 eV). Harder searches on other potentials found a form over 0.05 eV lower, in the bulk or at the boundary, in none of 40 random cases, and on the faces in 1 of 40. This sort passed its lab check, of the sign of a guest's effect on cohesion in metals. Most of those measurements are loose, and the size of the change is unchecked."], "members": [{"member": "Cu", "r²SCAN": -0.52, "PBEsol": -0.47, "RPBE": -0.48}, {"member": "Rh", "note": "In r²SCAN, on the faces, the cell without the guest is magnetic, which may be an artefact.", "r²SCAN": -1.09, "PBEsol": -1.14, "RPBE": -1.11}], "agreement": {"margin": 0.05, "all methods": {"on_each_member's_sign": {"agree": 2, "disagree": 0}, "on_each_pair's_order": {"agree": 1, "disagree": 0}}, "PBEsol against r²SCAN": {"on_each_member's_sign": {"agree": 2, "disagree": 0}, "on_each_pair's_order": {"agree": 1, "disagree": 0}, "mean_difference": 0.0, "mean_absolute_difference_as_percent_of_the_mean_size": 6.2, "mean_absolute_difference_in_changes_between_members_as_percent_of_their_mean_size": 17.5}, "RPBE against r²SCAN": {"on_each_member's_sign": {"agree": 2, "disagree": 0}, "on_each_pair's_order": {"agree": 1, "disagree": 0}, "mean_difference": 0.01, "mean_absolute_difference_as_percent_of_the_mean_size": 3.7, "mean_absolute_difference_in_changes_between_members_as_percent_of_their_mean_size": 10.5}}}]}